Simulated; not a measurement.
{"step": "CH3C(CH)CHC(CH2)CH2* + O* → CH3C(C)CHC(CH2)CH2* + OH*", "face": "Ru(10-15)", "method": "r²SCAN+rVV10 single points in two plane-wave PAW programs, our DFT code and VASP 6.6.1 (at 600 eV, mostly on its GW or hard potentials, with real-space projectors and from a rough start in RPBE), on a saddle and the minima on its two sides, as rev-vdW-DF2 made them from a learned potential's path. They share the slab of 80 atoms, the k-mesh and the smearing. Both values are without spin, so that they can be compared. rev-vdW-DF2 found no moment at the saddle, though r²SCAN may have a lower, magnetic state. The minima needn't be the lowest states of the reactants and products, and a star marks what is adsorbed. This tests the programs, and says nothing of the functional's own error.", "bonded": {"before": "C to 3 Ru; C to 1 Ru (×4); O to 2 Ru", "top": "C to 3 Ru; C to 1 Ru (×4); O to 2 Ru", "after": "C to 3 Ru; C to 1 Ru (×4); O to 2 Ru"}, "top_above_the_minimum_before_it_eV": {"our DFT code": 0.564, "VASP": 0.561, "difference": "0.003 eV, 0.5% of their mean size"}, "top_above_the_minimum_after_it_eV": {"our DFT code": 0.96, "VASP": 0.956, "difference": "0.004 eV, 0.4% of their mean size"}, "run_times": ["r²SCAN+rVV10 single point on a slab in our DFT code, with a search for lower electronic states, 3 runs (97 atoms): 224 to 307 s each on 16 vCPUs (AMD EPYC)."]}